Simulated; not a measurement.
{"material": "Fm-3m Ni(100) on Pnma CaMnO₃(010)", "family": "metals on semiconductors and insulators", "design": {"substrate": "CaMnO3", "film": "Ni", "fit": 1}, "method": "One abrupt interface between two stoichiometric slabs in vacuum, at 0 K, with the film strained to the substrate. Indices are on the axes of each space group's standard setting. Each crystal was relaxed beforehand in r²SCAN+rVV10 in VASP. The learned potential PET-MAD ranked its faces and endings, and with D3 chose the arrangement, and but for magnetic metals and some other magnets set the film's thinning and inner displacements and each slab's far face, which DFT holds as they are. r²SCAN+rVV10 in our DFT code (PAW, 480 eV, dipole correction) relaxed up to 6 Å on each side of the interface, and the same atoms of each slab alone, for up to three pairs of endings. The values are those of the pair with the highest work of separation less the cost of its two cuts, which is the potential's less what the bare slabs gain in DFT. Band edges are those of the unstrained bulk crystals in HSE06, plus any spin–orbit shift from r²SCAN in VASP, lined up by the atoms' potentials in each slab's middle, and followed to the interface along any field there.", "check_against_measurements": {"summary": "The barriers were compared with published measurements on 249 pairs, whatever face was measured and with a pair's two barriers related by its measured gap, and were 0.45 eV off for electrons and 0.53 for holes (root mean square), with the largest misses on wide gaps. Their differences between two substrates under one metal beat predicting none, though for electrons only narrowly without the gaps of over 5 eV, but those between two metals on one substrate didn't: they were 0.44 eV off against 0.38, though 70% of those measured at 0.2 eV or more had the right sign. The works were compared with those of 62 pairs, mostly from liquid drops on ceramics or glass and then raised by 28% (the median by which the solid metals' calculated surface energies exceed their liquids' measured surface tensions), and were 0.76 J/m² too high on average, most of all on nitrides, SiC and diamond, and their differences were worse than predicting none (1.04 against 0.54 J/m²). The dipole is unchecked. Where two metals' barriers were calculated to differ by 0.65 eV or more, the measured difference was typically a third of that, so a ranking of metals is the calculation's, and may not hold in real contacts. The 25 electron barriers that were calculated at 0.6 eV or less, with 1.5 eV or more for holes, were 0.5 eV too low on average. About a fifth of the library was added after this comparison: most of its magnets, ordered alloys and semimetals, every crystal of over 24 atoms, and those with Pr, Nd or a noble gas. Eleven electron barriers with those metals, seven of them Cr's, were then 0.77 eV off, or 0.43 without Cr on BN, which was 2.2 eV too low. Three more were stopped unfinished.", "properties": {"electron barrier": {"bar": "missed, with an error in a change of substrate of 0.63 eV, against a bar of 0.40 and 1.31 for predicting no change", "least_change_taken_as_resolved": "0.65 eV"}, "hole barrier": {"bar": "missed, with an error in a change of substrate of 0.80 eV, against a bar of 0.40 and 1.71 for predicting no change", "least_change_taken_as_resolved": "0.8 eV"}}, "failed": {"a barrier's change between two metals on one substrate": "an error of 0.44 eV, against a bar of 0.40 and 0.38 for predicting no change", "work of separation": "an error in a change of 1.04 J/m², against a bar of 0.45 and 0.54 for predicting no change"}}, "known_limit": "Against measurements of liquid metals on crystals with a gap, this method's works of separation did worse than predicting no change. They are those of ideal, clean faces, and can be many times the measured ones, above all on diamond, SiC and nitrides.", "warnings": ["Real CaMnO₃ has another antiferromagnetic order than this one.", "HSE06 can miss a magnet's gap by over 1 eV. It makes those of iron(III)'s and chromium(III)'s oxides too wide, and those of manganese(II)'s compounds too narrow.", "Only one relative direction of the two magnets' spins was tried.", "Nothing tests how far the two crystals would react in time, or whether this interface could be grown. Other faces, endings or oxygen contents can give very different values."], "caution": "Some of these results are doubtful; see the notes after them.", "substrate": {"formula": "CaMnO3", "space_group": "Pnma", "lattice_lengths_A": [5.281, 7.41, 5.243], "face": "(010)", "cells_in_the_ending": 1, "outer_planes_before_relaxing": "Mn₂O₂, O₂ at 0.5 Å, Ca₂O₂ at 2.1 Å", "on_the_relaxed_bare_face": "each element's outermost atom lies at a depth of 0.0 Å for O, 0.3 Å for Mn and 2.0 Å for Ca", "space_group_note": "The group is that without the spins. The cell was relaxed in a magnetic order of lower symmetry.", "hse06_gap_eV": 1.91, "r2scan_rvv10_gap_without_spin_orbit_coupling_eV": 1.12, "spin_orbit_coupling_included": false, "bare_ionisation_energy_eV": 8.34, "bare_electron_affinity_eV": 6.43}, "film": {"formula": "Ni", "space_group": "Fm-3m", "lattice_lengths_A": [3.469, 3.469, 3.469], "face": "(100)", "cells_in_the_ending": 1, "outer_planes_before_relaxing": "Ni, Ni at 1.7 Å", "note": "The lattice lengths are the unstrained crystal's, and the bare levels the strained film's.", "bare_work_function_eV": 5.18}, "fit": "5 cells of Ni(100) on 1 of CaMnO₃(010), with [031] along [001], in 27.7 Å² and 95 atoms; the film is strained by −3.7% and −4.4% in the plane and +4.5% along its normal", "values": {"electron_barrier_eV": -0.19, "hole_barrier_eV": 2.1, "work_of_separation_J_per_m2": 3.25, "shortest_distance_across_A": 1.87, "interface_dipole_eV": -1.06}, "standard_errors": {"electron_barrier_eV": 0.2, "hole_barrier_eV": 0.2, "interface_dipole_eV": 0.2}, "definitions": {"electron_barrier_eV": "The substrate's conduction edge less the Fermi level.", "hole_barrier_eV": "The Fermi level less the substrate's valence edge.", "work_of_separation_J_per_m2": "The energy to part the interface into two relaxed slabs, with the film still strained.", "shortest_distance_across_A": "The shortest distance between an atom of the substrate and one of the film.", "interface_dipole_eV": "How far joining raises the film's levels against the substrate's, from where a common vacuum level puts them.", "standard_errors": "Rough allowances for tied endings, a field in a slab, charge in r²SCAN's bands or a semimetal's gap on the k-mesh. They aren't statistical, and leave out the method's own error."}, "search": ["the learned potential PET-MAD, with D3's dispersion, relaxed 32 placings of 2 pairs of endings, and has a work of separation of 2.33 J/m² for this one", "CaMnO₃ ends, before relaxing and in one cell of its face, in Mn₂O₂, O₂ at 0.5 Å, Ca₂O₂ at 2.1 Å", "the potential has no spin, and was given Ge in place of Mn", "in the search, ferromagnetic Ni kept its bulk's structure throughout"], "other_endings": ["in the same DFT with CaMnO₃ ending in Ca₂O₂, Mn₂O₂ at 1.7 Å, O₂ at 2.1 Å, which ranks 2.50 J/m² behind: electron barrier −0.28 eV, hole barrier 2.19 eV, dipole +2.42 eV and work of separation 1.31 J/m², with a bare ionisation energy of 4.95 eV for CaMnO₃ and Ni–O nearest across (its joined cell's furthest atom, of Ni, moved 0.36 Å; less sure, for charge in r²SCAN's own bands, a negative barrier and states deep in a bare slab's gap)"], "bonding": "shortest distance across 1.87 Å (Ni–O, the film's atom first); contacts within 1.17 times their covalent radii and 0.7 Å of both atoms' shortest: Ni–O 14.4 per nm² at 1.87–1.97 Å, Ni–Mn 10.8 per nm² at 2.37–2.60 Å", "magnetism": ["bulk CaMnO₃ is antiferromagnetic, with 2.7 µB on Mn, which came lowest from 4 collinear starts in VASP's r²SCAN before it was relaxed, by 2 meV for each magnetic atom; longer and non-collinear orders weren't tried, and the real crystal's may differ", "in our DFT code's spheres, which differ from VASP's, its magnetic atoms nearest the interface have 2.7 to 2.9 µB on Mn, against 2.4 µB on Mn at the bare face; inside the slab they have 2.4 µB on Mn", "CaMnO₃'s cells are counted as magnetic ones, and its slab's moments needn't cancel", "with spins started as in the bulk, the joined cell has 26.2 µB, and its parts 25.4"], "moments_of_the_structures_atoms_bohr_magnetons": [-0.0, -0.0, -0.04, -0.04, -0.05, -0.05, -2.44, -2.44, -0.03, -0.03, 0.0, 0.0, -0.0, -0.0, 0.04, 0.04, 2.44, 2.44, 0.04, 0.04, -0.0, -0.0, -0.0, -0.0, -0.05, -0.05, -2.44, -2.44, -0.04, -0.04, 0.0, 0.0, 0.0, 0.0, 0.04, 0.04, 2.45, 2.45, 0.04, 0.04, -0.0, 0.0, -0.01, -0.01, -0.05, -0.05, -2.41, -2.42, -0.04, -0.04, -0.0, -0.0, 0.04, 0.04, 0.07, 0.07, 2.69, 2.86, 0.04, 0.05, 0.88, 0.79, 0.77, 0.78, 0.79, 0.76, 0.72, 0.88, 0.79, 0.77, 0.77, 0.78, 0.76, 0.8, 0.88, 0.79, 0.77, 0.77, 0.78, 0.76, 0.88, 0.88, 0.79, 0.78, 0.78, 0.78, 0.76, 0.85, 0.88, 0.79, 0.77, 0.77, 0.78, 0.77, 0.77], "structure": {"cell_A": [[5.243, 0.0, 0.0], [0.0, 5.281, 0.0], [0.0, 0.0, 48.0]], "symbols": "Ca Ca O O O O Mn Mn O O Ca Ca O O O O Mn Mn O O Ca Ca O O O O Mn Mn O O Ca Ca O O O O Mn Mn O O Ca Ca O O O O Mn Mn O O Ca Ca O O O O Mn Mn O O Ni Ni Ni Ni Ni Ni Ni Ni Ni Ni Ni Ni Ni Ni Ni Ni Ni Ni Ni Ni Ni Ni Ni Ni Ni Ni Ni Ni Ni Ni Ni Ni Ni Ni Ni", "substrate_atoms": 60, "positions_from_the_learned_potential_A": [[2.57, 5.1, 7.41], [0.06, 2.46, 7.42], [2.39, 2.7, 7.26], [0.23, 0.06, 7.25], [3.72, 1.11, 8.91], [4.14, 3.76, 8.91], [2.63, 2.64, 9.1], [5.24, 5.28, 9.1], [1.52, 4.17, 9.36], [1.1, 1.53, 9.37], [2.59, 0.19, 11.0], [0.03, 2.83, 11.0], [2.96, 2.58, 10.99], [4.91, 5.22, 10.99], [1.1, 1.53, 12.59], [1.52, 4.17, 12.59], [0.0, 0.0, 12.85], [2.62, 2.64, 12.85], [4.14, 3.75, 13.11], [3.72, 1.11, 13.11], [2.66, 5.07, 14.7], [5.2, 2.43, 14.7], [2.27, 2.69, 14.7], [0.35, 0.05, 14.7], [3.72, 1.11, 16.3], [4.14, 3.75, 16.3], [2.62, 2.64, 16.56], [0.0, 0.0, 16.56], [1.52, 4.17, 16.82], [1.1, 1.53, 16.82], [2.58, 0.21, 18.41], [0.04, 2.85, 18.41], [2.97, 2.59, 18.41], [4.89, 5.23, 18.41], [1.1, 1.53, 20.0], [1.52, 4.17, 20.0], [0.0, 0.0, 20.26], [2.62, 2.64, 20.26], [4.14, 3.75, 20.52], [3.72, 1.11, 20.52], [2.66, 5.07, 22.11], [5.2, 2.43, 22.11], [2.27, 2.69, 22.11], [0.35, 0.05, 22.11], [3.76, 1.13, 23.7], [4.11, 3.77, 23.72], [2.62, 2.61, 23.97], [5.24, 5.26, 23.98], [1.48, 4.1, 24.23], [1.14, 1.47, 24.22], [2.59, 0.15, 25.78], [0.03, 2.78, 25.81], [3.03, 2.52, 25.86], [4.84, 5.24, 25.86], [1.21, 1.4, 27.27], [1.44, 4.05, 27.21], [0.09, 5.26, 27.69], [2.55, 2.67, 27.68], [4.1, 3.77, 27.98], [3.85, 1.15, 28.26], [1.85, 2.71, 40.75], [1.32, 1.13, 38.93], [1.85, 2.71, 37.12], [1.32, 1.13, 35.31], [1.85, 2.71, 33.5], [1.32, 1.13, 31.69], [1.85, 2.71, 29.87], [2.9, 0.6, 40.75], [2.37, 4.29, 38.93], [2.9, 0.6, 37.12], [2.37, 4.29, 35.31], [2.9, 0.6, 33.5], [2.37, 4.29, 31.69], [2.9, 0.6, 29.87], [4.99, 1.65, 40.75], [4.47, 0.07, 38.93], [4.99, 1.65, 37.12], [4.47, 0.07, 35.31], [4.99, 1.65, 33.5], [4.47, 0.07, 31.69], [4.99, 1.65, 29.87], [0.8, 4.82, 40.75], [0.27, 3.24, 38.93], [0.8, 4.82, 37.12], [0.27, 3.24, 35.31], [0.8, 4.82, 33.5], [0.27, 3.24, 31.69], [0.8, 4.82, 29.87], [3.94, 3.77, 40.75], [3.42, 2.18, 38.93], [3.94, 3.77, 37.12], [3.42, 2.18, 35.31], [3.94, 3.77, 33.5], [3.42, 2.18, 31.69], [3.94, 3.77, 29.87]], "relaxed_positions_A": [[2.57, 5.1, 7.41], [0.06, 2.46, 7.42], [2.39, 2.7, 7.26], [0.23, 0.06, 7.25], [3.72, 1.11, 8.91], [4.14, 3.76, 8.91], [2.63, 2.64, 9.1], [5.24, 5.28, 9.1], [1.52, 4.17, 9.36], [1.1, 1.53, 9.37], [2.59, 0.19, 11.0], [0.03, 2.83, 11.0], [2.96, 2.58, 10.99], [4.91, 5.22, 10.99], [1.1, 1.53, 12.59], [1.52, 4.17, 12.59], [0.0, 0.0, 12.85], [2.62, 2.64, 12.85], [4.14, 3.75, 13.11], [3.72, 1.11, 13.11], [2.66, 5.07, 14.7], [5.2, 2.43, 14.7], [2.27, 2.69, 14.7], [0.35, 0.05, 14.7], [3.72, 1.11, 16.3], [4.14, 3.75, 16.3], [2.62, 2.64, 16.56], [0.0, 0.0, 16.56], [1.52, 4.17, 16.82], [1.1, 1.53, 16.82], [2.58, 0.21, 18.41], [0.04, 2.85, 18.41], [2.97, 2.59, 18.41], [4.89, 5.23, 18.41], [1.1, 1.53, 20.0], [1.52, 4.17, 20.0], [0.0, 0.0, 20.26], [2.62, 2.64, 20.26], [4.14, 3.75, 20.52], [3.72, 1.11, 20.52], [2.66, 5.07, 22.11], [5.2, 2.43, 22.11], [2.27, 2.69, 22.11], [0.35, 0.05, 22.11], [3.69, 1.1, 23.74], [4.13, 3.74, 23.72], [2.59, 2.64, 23.97], [5.22, 5.28, 23.95], [1.49, 4.17, 24.24], [1.07, 1.53, 24.24], [2.54, 0.2, 25.82], [-0.05, 2.83, 25.8], [2.86, 2.62, 25.82], [4.89, 5.24, 25.81], [0.9, 1.68, 27.68], [1.52, 4.35, 27.73], [-0.12, 5.33, 27.67], [2.55, 2.71, 27.74], [4.19, 3.69, 27.93], [3.52, 1.04, 27.92], [2.4, 2.75, 40.68], [1.87, 1.17, 38.86], [2.4, 2.75, 37.05], [1.87, 1.17, 35.24], [2.4, 2.75, 33.42], [1.86, 1.13, 31.63], [2.43, 2.74, 30.1], [3.45, 0.64, 40.68], [2.92, 4.34, 38.86], [3.45, 0.64, 37.05], [2.92, 4.34, 35.24], [3.45, 0.64, 33.43], [2.94, 4.37, 31.64], [3.48, 0.71, 29.77], [5.54, 1.69, 40.68], [5.02, 0.11, 38.86], [5.54, 1.69, 37.05], [5.02, 0.11, 35.24], [5.55, 1.69, 33.44], [5.05, 0.11, 31.56], [5.7, 1.71, 29.59], [1.35, 4.86, 40.68], [0.83, 3.28, 38.86], [1.35, 4.86, 37.05], [0.83, 3.28, 35.24], [1.35, 4.86, 33.43], [0.8, 3.29, 31.63], [1.41, 4.75, 29.65], [4.5, 3.81, 40.68], [3.97, 2.22, 38.86], [4.5, 3.81, 37.05], [3.97, 2.22, 35.24], [4.5, 3.81, 33.43], [4.03, 2.2, 31.64], [4.45, 3.79, 29.78]], "largest_force_eV_per_A": 0.053}, "notes_on_the_results": {"warnings": ["Alone, the slab of CaMnO₃ has states deep in its gap, as a face that isn't fully reconstructed does. Its bare levels, the dipole and the work may therefore be far from a real surface's, and so may the line-up where the crystals hardly bond.", "The Fermi level has reached r²SCAN's own conduction band, whose carriers hold it back, so the barriers are less sure. The edges are read just behind the relaxed atoms.", "A negative barrier's size isn't reliable, since the edges were corrected after the charge had settled, and the k-mesh misses the band's extremum. It means that there is little or no barrier, and that the other is about the gap."]}, "run_times": ["structure search with the learned potential PET-MAD and D3 (95 atoms): 243 s on 16 vCPUs (AMD EPYC).", "r²SCAN+rVV10 potentials and edges of a bulk crystal in our DFT code (20 atoms): 11 s on 16 vCPUs (AMD EPYC).", "HSE06 band edges of a bulk crystal in our DFT code (20 atoms): 27 s on 16 vCPUs (AMD EPYC).", "r²SCAN+rVV10 relaxation of a slab in our DFT code, 7 runs (35 to 95 atoms): 149 to 3,266 s each on 16 vCPUs (AMD EPYC).", "r²SCAN+rVV10 single point of a slab in our DFT code, 5 runs (35 to 95 atoms): 116 to 1,153 s each on 16 vCPUs (AMD EPYC, Intel Xeon)."]}